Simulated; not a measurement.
{"series": "Core-level shifts of the host's atoms around an interstitial guest in Hf₀.₅Zr₀.₅O₂ in hafnia's polar orthorhombic form, with Hf and Zr in alternate (001) planes", "what_changes": "the guest and the charge, and with them at times the shape or the kind of site", "about": "These values are gathered from the members' own records, and the series may have further members that aren't given here. A pair of members is compared in the methods that have both. The methods disagree on it if two put it in opposite orders, each by more than any stated margin, and it's otherwise too close to tell if one is within that margin. Signs are counted likewise. A percentage is null where the mean size is within the margin. Agreement between methods doesn't show that they're right.", "quantities": [{"quantity": "the O 1s shift of any O that is bonded to H, or else of the defect's own O, or else of the one whose bonds it changes most, or if our count of bonds finds none, of the one within 5.5 Å that has the largest initial-state shift, against its own site in the perfect crystal (or, if it's on none, the mean of the sites), in eV", "methods_and_checks": ["Each is a ΔSCF shift in VASP, with a whole core hole, on r²SCAN's structure in a cell of 144 sites, and is positive for a higher binding energy. A small v is a vacancy. This method missed its lab check: r²SCAN's shifts of hosts' atoms were a mean 56% off those measured for the same bonds at surfaces, at interfaces and in films, mostly too large at charged defects and too small at neutral ones, and its shifts of guests were 89% off. That of Si–H in silicon had the wrong sign, and no metal's line was checked."], "members": [{"member": "H_i(+1)", "note": "The O is on or near a site of its own, 1.0 Å from the nearest part of the defect, and has 1 H at 0.98 Å, 2 Hf at 2.16 to 2.26 Å and 1 Zr at 2.35 Å.", "r²SCAN": 2.56, "HSE06": 2.6, "PBEsol": 2.36}, {"member": "H_i(-1)", "note": "The O is on or near a site of its own, 2.1 Å from the nearest part of the defect, and has 2 Hf at 2.07 to 2.26 Å, 2 Zr at 2.13 to 2.49 Å and 2 O at 2.52 Å.", "r²SCAN": -0.19, "HSE06": -0.17, "PBEsol": -0.14}, {"member": "N_i(+1)", "note": "The O is on or near a site of its own, 1.4 Å from the nearest part of the defect, and has 1 N at 1.41 Å, 2 Zr at 2.13 to 2.26 Å and 1 Hf at 2.62 Å.", "r²SCAN": 2.34, "HSE06": 2.39, "PBEsol": 2.31}, {"member": "N_i(+3)", "note": "The O is on or near a site of its own, 1.4 Å from the nearest part of the defect, and has 1 N at 1.43 Å, 2 Hf at 2.17 to 2.61 Å and 1 Zr at 2.39 Å.", "r²SCAN": 3.56, "HSE06": 3.7, "PBEsol": 3.39}, {"member": "N_i(-1)", "note": "The O is part of the defect itself, on no site of O's own or sharing one, and has 1 N at 1.48 Å, 3 Zr at 2.22 to 2.77 Å and 2 Hf at 2.36 to 2.87 Å. The site of O that holds N is of kind 4 of 4, which has 2 Zr at 2.04 to 2.16 Å and 1 Hf at 2.13 Å in the perfect crystal.", "r²SCAN": 0.98, "HSE06": 0.97, "PBEsol": 1.06}, {"member": "N_i(-3)", "note": "The O is part of the defect itself, on no site of O's own or sharing one, and has 1 Hf at 2.07 Å, 3 Zr at 2.12 to 2.67 Å, 1 N at 2.32 Å and 5 O at 2.38 to 2.66 Å. The site of O that holds N is of kind 4 of 4, which has 2 Zr at 2.04 to 2.16 Å and 1 Hf at 2.13 Å in the perfect crystal. In the search for starts, the same atoms had a lower state as another defect, so this one is metastable.", "r²SCAN": -1.39, "HSE06": -1.41, "PBEsol": -1.26}], "agreement": {"margin": 0.1, "all methods": {"on_each_member's_sign": {"agree": 6, "disagree": 0}, "on_each_pair's_order": {"agree": 14, "disagree": 0, "too_close_to_tell": 1}}, "HSE06 against r²SCAN": {"on_each_member's_sign": {"agree": 6, "disagree": 0}, "on_each_pair's_order": {"agree": 15, "disagree": 0}, "mean_difference": 0.0367, "mean_absolute_difference_as_percent_of_the_mean_size": 2.5, "mean_absolute_difference_in_changes_between_members_as_percent_of_their_mean_size": 2.9}, "PBEsol against r²SCAN": {"on_each_member's_sign": {"agree": 6, "disagree": 0}, "on_each_pair's_order": {"agree": 14, "disagree": 0, "too_close_to_tell": 1}, "mean_difference": -0.0233, "mean_absolute_difference_as_percent_of_the_mean_size": 6.0, "mean_absolute_difference_in_changes_between_members_as_percent_of_their_mean_size": 7.2}}}, {"quantity": "the Hf 4f shift of the defect's own Hf, or else of the one whose bonds it changes most, or if our count of bonds finds none, of the one within 5.5 Å that has the largest initial-state shift, against its own site in the perfect crystal (or, if it's on none, the mean of the sites), in eV", "methods_and_checks": ["Each is a ΔSCF shift in VASP, with a whole core hole, on r²SCAN's structure in a cell of 144 sites, and is positive for a higher binding energy. A small v is a vacancy. This method missed its lab check: r²SCAN's shifts of hosts' atoms were a mean 56% off those measured for the same bonds at surfaces, at interfaces and in films, mostly too large at charged defects and too small at neutral ones, and its shifts of guests were 89% off. That of Si–H in silicon had the wrong sign, and no metal's line was checked. In our tests on a few gas molecules, this PAW file for Hf, with its frozen core, made Hf 4f shifts from the HfO₂ molecule's line about 0.3 eV (19%) larger than all-electron ΔSCF's in PySCF."], "members": [{"member": "H_i(+1)", "note": "The Hf is on or near a site of its own, 2.5 Å from the nearest part of the defect, and has 7 O at 2.08 to 2.19 Å and 1 H at 2.46 Å. It was chosen for its initial-state shift.", "r²SCAN": 0.25, "HSE06": 0.26, "PBEsol": 0.23}, {"member": "H_i(-1)", "note": "The Hf is on or near a site of its own, 2.0 Å from the nearest part of the defect, and has 1 H at 2.02 Å and 7 O at 2.07 to 2.40 Å.", "r²SCAN": -0.26, "HSE06": -0.28, "PBEsol": -0.26}, {"member": "N_i(+1)", "note": "The Hf is on or near a site of its own, 2.2 Å from the nearest part of the defect, and has 6 O at 2.06 to 2.24 Å and 1 N at 2.17 Å. Another Hf's initial-state shift in r²SCAN is the other way, +0.39 eV against this one's -0.08.", "r²SCAN": -0.12, "HSE06": -0.12, "PBEsol": -0.11}, {"member": "N_i(+3)", "note": "The Hf is on or near a site of its own, 2.4 Å from the nearest part of the defect, and has 7 O at 1.98 to 2.29 Å and 1 N at 2.38 Å.", "r²SCAN": 0.69, "HSE06": 0.72, "PBEsol": 0.64}, {"member": "N_i(-1)", "note": "The Hf is on or near a site of its own, 2.2 Å from the nearest part of the defect, and has 7 O at 2.04 to 2.87 Å and 1 N at 2.15 Å. The site of O that holds N is of kind 4 of 4, which has 2 Zr at 2.04 to 2.16 Å and 1 Hf at 2.13 Å in the perfect crystal.", "r²SCAN": -0.4, "HSE06": -0.4, "PBEsol": -0.37}, {"member": "N_i(-3)", "note": "The Hf is on or near a site of its own, 2.1 Å from the nearest part of the defect, and has 6 O at 2.04 to 2.37 Å and 1 N at 2.07 Å. The site of O that holds N is of kind 4 of 4, which has 2 Zr at 2.04 to 2.16 Å and 1 Hf at 2.13 Å in the perfect crystal. In the search for starts, the same atoms had a lower state as another defect, so this one is metastable.", "r²SCAN": -0.69, "HSE06": -0.7, "PBEsol": -0.65}], "agreement": {"margin": 0.1, "all methods": {"on_each_member's_sign": {"agree": 6, "disagree": 0}, "on_each_pair's_order": {"agree": 15, "disagree": 0}}, "HSE06 against r²SCAN": {"on_each_member's_sign": {"agree": 6, "disagree": 0}, "on_each_pair's_order": {"agree": 15, "disagree": 0}, "mean_difference": 0.00167, "mean_absolute_difference_as_percent_of_the_mean_size": 2.9, "mean_absolute_difference_in_changes_between_members_as_percent_of_their_mean_size": 3.4}, "PBEsol against r²SCAN": {"on_each_member's_sign": {"agree": 6, "disagree": 0}, "on_each_pair's_order": {"agree": 15, "disagree": 0}, "mean_difference": 0.00167, "mean_absolute_difference_as_percent_of_the_mean_size": 6.2, "mean_absolute_difference_in_changes_between_members_as_percent_of_their_mean_size": 6.8}}}, {"quantity": "the Zr 3d shift of the defect's own Zr, or else of the one whose bonds it changes most, or if our count of bonds finds none, of the one within 5.5 Å that has the largest initial-state shift, against its own site in the perfect crystal (or, if it's on none, the mean of the sites), in eV", "methods_and_checks": ["Each is a ΔSCF shift in VASP, with a whole core hole, on r²SCAN's structure in a cell of 144 sites, and is positive for a higher binding energy. A small v is a vacancy. This method missed its lab check: r²SCAN's shifts of hosts' atoms were a mean 56% off those measured for the same bonds at surfaces, at interfaces and in films, mostly too large at charged defects and too small at neutral ones, and its shifts of guests were 89% off. That of Si–H in silicon had the wrong sign, and no metal's line was checked."], "members": [{"member": "H_i(+1)", "note": "The Zr is on or near a site of its own, 4.3 Å from the nearest part of the defect, and has 7 O at 2.02 to 2.32 Å. It was chosen for its initial-state shift.", "r²SCAN": 0.18, "HSE06": 0.18, "PBEsol": 0.18}, {"member": "H_i(-1)", "note": "The Zr is on or near a site of its own, 1.9 Å from the nearest part of the defect, and has 1 H at 1.95 Å and 7 O at 2.07 to 2.29 Å.", "r²SCAN": -0.55, "HSE06": -0.61, "PBEsol": -0.53}], "agreement": {"margin": 0.1, "all methods": {"on_each_member's_sign": {"agree": 2, "disagree": 0}, "on_each_pair's_order": {"agree": 1, "disagree": 0}}, "HSE06 against r²SCAN": {"on_each_member's_sign": {"agree": 2, "disagree": 0}, "on_each_pair's_order": {"agree": 1, "disagree": 0}, "mean_difference": -0.03, "mean_absolute_difference_as_percent_of_the_mean_size": 8.2, "mean_absolute_difference_in_changes_between_members_as_percent_of_their_mean_size": 8.2}, "PBEsol against r²SCAN": {"on_each_member's_sign": {"agree": 2, "disagree": 0}, "on_each_pair's_order": {"agree": 1, "disagree": 0}, "mean_difference": 0.01, "mean_absolute_difference_as_percent_of_the_mean_size": 2.7, "mean_absolute_difference_in_changes_between_members_as_percent_of_their_mean_size": 2.7}}}]}